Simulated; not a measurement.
{"material": "PdCd", "structure_type": "space group P4/mmm", "space_group": "P4/mmm (123)", "method": "Plane-wave PAW DFT, on a perfect, fully ordered crystal. r²SCAN, PBEsol and RPBE each relaxed it at 0 K within its space group, and searched its primitive cell for a lower electronic or magnetic state. Each keeps its own lattice. The main method is r²SCAN, whose lattice and moments any further method takes, with no such search. Spin–orbit coupling is left out unless it's named. The values are thermal means at 295 K over the interpolated bands' Fermi surface, of both spins. ρλ is the resistivity times the mean free path if every state has the same path, and at equal specularity and reflection a lower one usually means that walls and grain boundaries cost less. Its mean is that of the mean conductivity. The ballistic conductance is per area of the named plane. Sheets are counted in the double-zone scheme where the space group sticks bands together. These values have no lab check of their own.", "conventional_cell_by_method": {"r²SCAN": {"a_A": 3.0371, "c_A": 3.6675}, "PBEsol": {"a_A": 2.9981, "c_A": 3.6649}, "RPBE": {"a_A": 3.1013, "c_A": 3.7606}}, "primitive_cell_in_r²SCAN": {"vectors_A": [[3.0371, 0.0, 0.0], [0.0, 3.0371, 0.0], [0.0, 0.0, 3.6675]], "fractional_sites": [["Pd", 0.0, 0.0, 0.0], ["Cd", 0.5, 0.5, 0.5]]}, "by_method": {"r²SCAN": {"rho_lambda_1e-16_ohm_m2": {"along a": 14.6, "along c": 8.53, "mean": 11.8}, "ballistic_conductance_1e15_S_m2": {"(001)": 0.814, "(100)": 0.608, "(110)": 0.519, "(101)": 0.636, "(111)": 0.613, "mean over all planes": 0.636}, "area_of_both_spins_per_A2": 25.9, "mean_speed_1e5_m_s": 12.4, "states_per_eV_and_atom": 0.233}, "PBEsol": {"rho_lambda_1e-16_ohm_m2": {"along a": 14.8, "along c": 8.22, "mean": 11.7}, "ballistic_conductance_1e15_S_m2": {"(001)": 0.84, "(100)": 0.61, "(110)": 0.52, "(101)": 0.64, "(111)": 0.615, "mean over all planes": 0.643}, "area_of_both_spins_per_A2": 26.2, "mean_speed_1e5_m_s": 11.8, "states_per_eV_and_atom": 0.235}, "RPBE": {"rho_lambda_1e-16_ohm_m2": {"along a": 15.1, "along c": 8.96, "mean": 12.3}, "ballistic_conductance_1e15_S_m2": {"(001)": 0.776, "(100)": 0.585, "(110)": 0.497, "(101)": 0.61, "(111)": 0.588, "mean over all planes": 0.609}, "area_of_both_spins_per_A2": 24.8, "mean_speed_1e5_m_s": 11.4, "states_per_eV_and_atom": 0.26}, "r²SCAN with spin–orbit coupling": {"rho_lambda_1e-16_ohm_m2": {"along a": 14.8, "along c": 8.54, "mean": 11.9}, "ballistic_conductance_1e15_S_m2": {"(001)": 0.812, "(100)": 0.602, "(110)": 0.514, "(101)": 0.631, "(111)": 0.609, "mean over all planes": 0.631}, "area_of_both_spins_per_A2": 25.7, "mean_speed_1e5_m_s": 12.3, "states_per_eV_and_atom": 0.233}, "LAK": {"rho_lambda_1e-16_ohm_m2": {"along a": 14.1, "along c": 8.64, "mean": 11.7}, "ballistic_conductance_1e15_S_m2": {"(001)": 0.807, "(100)": 0.619, "(110)": 0.53, "(101)": 0.646, "(111)": 0.624, "mean over all planes": 0.643}, "area_of_both_spins_per_A2": 26.2, "mean_speed_1e5_m_s": 12.5, "states_per_eV_and_atom": 0.236}, "TASK": {"rho_lambda_1e-16_ohm_m2": {"along a": 14.1, "along c": 8.62, "mean": 11.6}, "ballistic_conductance_1e15_S_m2": {"(001)": 0.81, "(100)": 0.622, "(110)": 0.531, "(101)": 0.646, "(111)": 0.624, "mean over all planes": 0.645}, "area_of_both_spins_per_A2": 26.3, "mean_speed_1e5_m_s": 13.3, "states_per_eV_and_atom": 0.225}, "HSE06": {"rho_lambda_1e-16_ohm_m2": {"along a": 14.7, "along c": 8.56, "mean": 11.9}, "ballistic_conductance_1e15_S_m2": {"(001)": 0.809, "(100)": 0.602, "(110)": 0.511, "(101)": 0.634, "(111)": 0.61, "mean over all planes": 0.632}, "area_of_both_spins_per_A2": 25.7, "mean_speed_1e5_m_s": 14.1, "states_per_eV_and_atom": 0.201}}, "mean_rho_lambda": {"range_across_methods_as_percent_of_their_mean": 5.7, "over_copper's_in_the_same_functional": {"r²SCAN": 1.8, "PBEsol": 1.79, "RPBE": 1.78, "r²SCAN with spin–orbit coupling": 1.8, "LAK": 1.77, "TASK": 1.77, "HSE06": 1.8}}, "sheets_in_r²SCAN_at_0_K_with_at_least_1_percent_of_the_area": [{"copies": 1, "form": "open", "percent_of_the_area": 53.0, "mean_speed_1e5_m_s": 12.1}, {"copies": 1, "form": "open", "percent_of_the_area": 47.0, "mean_speed_1e5_m_s": 12.7}], "percent_of_the_projected_states_within_0.1_eV_of_the_Fermi_level_in_r²SCAN": {"Pd s": 20, "Pd p": 15, "Pd d": 31, "Cd s": 16, "Cd p": 17, "Cd d": 2}, "run_times": ["r²SCAN relaxation of the crystal, with a search for lower electronic states, in the DFT code (2 atoms): 39 s on 32 vCPUs (AMD EPYC 9755).", "PBEsol relaxation of the crystal, with a search for lower electronic states, in the DFT code (2 atoms): 24 s on 32 vCPUs (Intel Xeon).", "RPBE relaxation of the crystal, with a search for lower electronic states, in the DFT code (2 atoms): 34 s on 32 vCPUs (Intel Xeon).", "r²SCAN Fermi surface, in the DFT code (2 atoms): 7 s on 16 vCPUs (AMD EPYC).", "PBEsol Fermi surface, in the DFT code (2 atoms): 6 s on 16 vCPUs (Intel Xeon).", "RPBE Fermi surface, in the DFT code (2 atoms): 12 s on 16 vCPUs (Intel Xeon).", "r²SCAN with spin–orbit coupling Fermi surface, in the DFT code (2 atoms): 17 s on 16 vCPUs (Intel Xeon 6975P-C).", "LAK Fermi surface, in the DFT code (2 atoms): 5 s on 16 vCPUs (AMD EPYC 9R45).", "TASK Fermi surface, in the DFT code (2 atoms): 13 s on 16 vCPUs (Intel Xeon 6975P-C).", "HSE06 Fermi surface, in the DFT code (2 atoms): 9 s on 16 vCPUs (AMD EPYC)."]}